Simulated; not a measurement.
{"formula": "ScTa4S8", "space_group": "P6_3/mmc", "property": "Bader charges", "method": {"name": "r²SCAN, with Bader's analysis of the density", "program": "our DFT code", "known_error": "In our tests on over 100 crystals, our DFT code's and VASP's mean charges of an element differed by 0.01 e in the median, and by about 0.3 e at most, in perchlorates, where our DFT code's match a calculation with all the electrons."}, "notes": ["Sites are numbered by element in the order of the structure's list, and are given only where an element's atoms differ by 0.05 e or more.", "A Bader charge is not an oxidation state: in a salt it's usually smaller, and in an alloy it also counts how the atoms share the space.", "Our own script averages the atoms' charges, and gives any maximum of the density on a bond between two like atoms of a non-metal or metalloid to those atoms.", "Electrons between the atoms, as in an electride, count as an atom's unless the density has a maximum there.", "The values leave out spin–orbit coupling."], "structure": {"cell": {"a": 6.668, "c": 12.943}, "sites": [["Sc", "2a", 0, 0, 0], ["Ta", "2b", 0, 0, 0.25], ["Ta", "6h", 0.4943, 0.9886, 0.25], ["S", "4f", "1/3", "2/3", 0.1273], ["S", "12k", 0.1681, 0.3362, 0.6297]], "relaxed_in": "r²SCAN", "starting_structure": "a guess, made by putting other elements into another crystal's structure, and relaxing or resizing it with learned potentials"}, "values": {"mean_charges_e": {"Sc": 1.83, "Ta": 1.68, "S": -1.07}, "charges_of_unlike_sites_e": {"S1": -0.96, "S2": -1.1}, "mean_basin_volumes_Å3": {"Sc": 10.3, "Ta": 13.2, "S": 23.3}}, "ground_state": {"method": "r²SCAN", "program": "our DFT code", "energy_above_hull_meV_per_atom": 0, "magnetic_order": "none"}, "run_times": {"this_property": ["Our DFT code, r²SCAN single point with Bader charges (26 atoms, 256 k-points): 30 s on 16 vCPUs (AMD EPYC)."]}}